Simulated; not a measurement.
{"formula": "Ba4TiRu3O12", "space_group": "R-3m", "property": "effective masses", "method": {"name": "r²SCAN without spin–orbit coupling or phonons, as the bare bands' conductivity masses, averaged over each edge's carriers at 300 K", "program": "The DFT code and BoltzTraP2 26.3.1", "known_error": "We have no test on magnets or on bands as narrow as its electrons' and holes', whose masses depend strongly on the functional, and whose real carriers often hop as small polarons."}, "notes": ["A carrier's mass is the harmonic mean over directions.", "The distance to the next band is the least at one k-point, among the states within 0.1 eV of the edge.", "The moments are held in their order, which a real crystal may have lost at 300 K. Another order, even of nearly the same energy, can halve or double a heavy mass.", "Coordinates of k are in the reciprocal axes of the conventional cell.", "The remaining notes are on the crystal's structure and ground state.", "r²SCAN can choose the wrong magnetic order, or give one to a crystal that really has none."], "caution": "Some of these results are doubtful; see the notes after them.", "structure": {"cell": {"a": 5.729, "c": 28.514}, "sites": [["Ba", "6c", 0, 0, 0.1262], ["Ba", "6c", 0, 0, 0.289], ["Ti", "3a", 0, 0, 0], ["Ru", "3b", 0, 0, 0.5], ["Ru", "6c", 0, 0, 0.4109], ["O", "18h", 0.1556, 0.8444, 0.4547], ["O", "18h", 0.1645, 0.8355, 0.0391]], "relaxed_in": "r²SCAN", "starting_structure": "a guess, made by putting other elements into another crystal's structure, and relaxing or resizing it with learned potentials"}, "values": {"electron_mass_mₑ": 6.6, "electron_masses_by_direction_mₑ": {"in the ab plane": 5.9, "along c": 8.8}, "electron_density_of_states_mass_mₑ": 14, "effective_density_of_conduction_states_at_300_K_per_cm3": 1.4e+21, "conduction_bottom_at": "near k = (0, 0.2, 0.6)", "distance_to_the_next_conduction_band_of_its_spin_eV": 0.0, "hole_mass_mₑ": 4.1, "hole_masses_by_direction_mₑ": {"in the ab plane": 4.8, "along c": 3.1}, "hole_density_of_states_mass_mₑ": 6.7, "effective_density_of_valence_states_at_300_K_per_cm3": 4.3e+20, "valence_top_at": "zone-boundary point k = (0.5, 0, 0.5)", "distance_to_the_next_valence_band_of_its_spin_eV": 0.06}, "ground_state": {"method": "r²SCAN", "program": "dft", "energy_above_hull_meV_per_atom": 3, "magnetic_order": "antiferromagnetic"}, "notes_on_the_results": {"notes": ["HSE06 puts the conduction bottom at zone-boundary point k = (0, 0, 1.5), so the electrons' masses may differ from these.", "The gap of these bands, 0.33 eV, is well under HSE06's, 1.34, but HSE06 can overstate the gaps of such compounds, so either may be the nearer.", "The real crystal may be a metal, without these band edges.", "The remaining notes are on the crystal's structure and ground state.", "Without a U, the gap in r²SCAN of a compound with moments on an open d shell can be several times too narrow.", "The ground state leaves out spin–orbit coupling, which is strong on Ru, and can change or remove the moments, and with them the order and any gap."]}, "run_times": {"this_property": ["r²SCAN single point with band energies, 6 runs (20 atoms, 196 k-points, spin-polarised): from 25 s (bands at 1 k-point) to 2.0 min (bands at 320 k-points) on 16 vCPUs (AMD EPYC), summing to 6.4 min.", "BoltzTraP2, band interpolation and Boltzmann transport (20 atoms, 12 bands, 216 irreducible k-points): 8 s on 4 vCPUs (AMD EPYC).", "Together these used 1.7 vCPU-hours."]}}